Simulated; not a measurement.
{"series": "Covers on the 0.62 nm (010) film of TiSi2 (C54) with both faces ending in Si that, as cut, lies 0.72 Å above the next layer, of Ti", "what_changes": "the element on its upper face, at 4.9 atoms per nm²", "about": "These values are gathered from the members' own records, and the series may have further members that aren't given here. A pair of members is compared in the methods that have both. The methods disagree on it if two put it in opposite orders, each by more than any stated margin, and it's otherwise too close to tell if one is within that margin. Signs are counted likewise. A percentage is null where the mean size is within the margin. Agreement between methods doesn't show that they're right.", "quantities": [{"quantity": "the change in the ballistic conductance along [100], in % of the bare film's", "methods_and_checks": ["Plane-wave DFT in VASP, for perfect, free-standing cuts through the crystal, relaxed in r²SCAN, and scaled to each other method's lattice. The cover has one atom in each repeat of the bare film, or 4.9 per nm². It's perfectly ordered, so it changes the bands but scatters nothing. Its atoms lie 4.8 Å apart, in rows that are 4.3 Å apart and run at 0° to [100] and 61° to [10-1]. Sizes are nominal. The ballistic conductance counts the open channels at 300 K, and isn't a resistivity. It hasn't been checked against measurements."], "members": [{"member": "Cl", "r²SCAN": -42.0, "PBEsol": -36.0, "RPBE": -37.0}, {"member": "F", "r²SCAN": -48.0, "PBEsol": -44.0, "RPBE": -44.0}, {"member": "H", "r²SCAN": -37.0, "PBEsol": -32.0, "RPBE": -34.0}, {"member": "N", "note": "An atom moved by 0.7 Å from the bare film, so this has partly rebuilt itself, and may no longer have the named faces or the crystal's packing.", "r²SCAN": -42.0, "PBEsol": -35.0, "RPBE": -40.0}, {"member": "O", "note": "In r²SCAN, PBEsol and RPBE the conductance changes by over half within 0.1 eV of the chemical potential, so a small error in the levels would move it much.", "r²SCAN": -63.0, "PBEsol": -61.0, "RPBE": -60.0}], "agreement": {"margin": 3.0, "all methods": {"on_each_member's_sign": {"agree": 5, "disagree": 0}, "on_each_pair's_order": {"agree": 7, "disagree": 0, "too_close_to_tell": 3}}, "PBEsol against r²SCAN": {"on_each_member's_sign": {"agree": 5, "disagree": 0}, "on_each_pair's_order": {"agree": 8, "disagree": 0, "too_close_to_tell": 2}, "mean_difference": 4.8, "mean_absolute_difference_as_percent_of_the_mean_size": 10.3, "mean_absolute_difference_in_changes_between_members_as_percent_of_their_mean_size": 20.7}, "RPBE against r²SCAN": {"on_each_member's_sign": {"agree": 5, "disagree": 0}, "on_each_pair's_order": {"agree": 8, "disagree": 0, "too_close_to_tell": 2}, "mean_difference": 3.4, "mean_absolute_difference_as_percent_of_the_mean_size": 7.3, "mean_absolute_difference_in_changes_between_members_as_percent_of_their_mean_size": 12.1}}}, {"quantity": "the change in the ballistic conductance along [10-1], in % of the bare film's", "methods_and_checks": ["Plane-wave DFT in VASP, for perfect, free-standing cuts through the crystal, relaxed in r²SCAN, and scaled to each other method's lattice. The cover has one atom in each repeat of the bare film, or 4.9 per nm². It's perfectly ordered, so it changes the bands but scatters nothing. Its atoms lie 4.8 Å apart, in rows that are 4.3 Å apart and run at 0° to [100] and 61° to [10-1]. Sizes are nominal. The ballistic conductance counts the open channels at 300 K, and isn't a resistivity. It hasn't been checked against measurements."], "members": [{"member": "Cl", "r²SCAN": -37.0, "PBEsol": -28.0, "RPBE": -30.0}, {"member": "F", "r²SCAN": -49.0, "PBEsol": -48.0, "RPBE": -47.0}, {"member": "H", "r²SCAN": -30.0, "PBEsol": -24.0, "RPBE": -27.0}, {"member": "N", "note": "An atom moved by 0.7 Å from the bare film, so this has partly rebuilt itself, and may no longer have the named faces or the crystal's packing.", "r²SCAN": -28.0, "PBEsol": -22.0, "RPBE": -26.0}, {"member": "O", "note": "In r²SCAN, PBEsol and RPBE the conductance changes by over half within 0.1 eV of the chemical potential, so a small error in the levels would move it much.", "r²SCAN": -57.0, "PBEsol": -54.0, "RPBE": -55.0}], "agreement": {"margin": 3.0, "all methods": {"on_each_member's_sign": {"agree": 5, "disagree": 0}, "on_each_pair's_order": {"agree": 8, "disagree": 0, "too_close_to_tell": 2}}, "PBEsol against r²SCAN": {"on_each_member's_sign": {"agree": 5, "disagree": 0}, "on_each_pair's_order": {"agree": 9, "disagree": 0, "too_close_to_tell": 1}, "mean_difference": 5.0, "mean_absolute_difference_as_percent_of_the_mean_size": 12.4, "mean_absolute_difference_in_changes_between_members_as_percent_of_their_mean_size": 24.7}, "RPBE against r²SCAN": {"on_each_member's_sign": {"agree": 5, "disagree": 0}, "on_each_pair's_order": {"agree": 8, "disagree": 0, "too_close_to_tell": 2}, "mean_difference": 3.2, "mean_absolute_difference_as_percent_of_the_mean_size": 8.0, "mean_absolute_difference_in_changes_between_members_as_percent_of_their_mean_size": 14.3}}}]}